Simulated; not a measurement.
{"material": "P2₁/m TaSe₃(10-1) on R-3m LaSb₅O₁₂(10-11)", "family": "metals on semiconductors and insulators", "design": {"substrate": "LaSb5O12", "film": "TaSe3", "fit": 1}, "method": "One abrupt interface between two stoichiometric slabs in vacuum, at 0 K, with the film strained to the substrate. Indices are on the axes of each space group's standard setting. Each crystal was relaxed beforehand in r²SCAN+rVV10 in VASP. The learned potential PET-MAD ranked its faces and endings, and with D3 chose the arrangement, and but for magnetic metals and some other magnets set the film's thinning and inner displacements and each slab's far face, which DFT holds as they are. r²SCAN+rVV10 in our DFT code (PAW, 480 eV, dipole correction) relaxed up to 6 Å on each side of the interface, and the same atoms of each slab alone, for up to three pairs of endings. The values are those of the pair with the highest work of separation less the cost of its two cuts, which is the potential's less what the bare slabs gain in DFT. Band edges are those of the unstrained bulk crystals in HSE06, plus any spin–orbit shift from r²SCAN in VASP, lined up by the atoms' potentials in each slab's middle, and followed to the interface along any field there.", "check_against_measurements": {"summary": "The barriers were compared with published measurements on 249 pairs, whatever face was measured and with a pair's two barriers related by its measured gap, and were 0.45 eV off for electrons and 0.53 for holes (root mean square), with the largest misses on wide gaps. Their differences between two substrates under one metal beat predicting none, though for electrons only narrowly without the gaps of over 5 eV, but those between two metals on one substrate didn't: they were 0.44 eV off against 0.38, though 70% of those measured at 0.2 eV or more had the right sign. The works were compared with those of 62 pairs, mostly from liquid drops on ceramics or glass and then raised by 28% (the median by which the solid metals' calculated surface energies exceed their liquids' measured surface tensions), and were 0.76 J/m² too high on average, most of all on nitrides, SiC and diamond, and their differences were worse than predicting none (1.04 against 0.54 J/m²). The dipole is unchecked. Where two metals' barriers were calculated to differ by 0.65 eV or more, the measured difference was typically a third of that, so a ranking of metals is the calculation's, and may not hold in real contacts. The 25 electron barriers that were calculated at 0.6 eV or less, with 1.5 eV or more for holes, were 0.5 eV too low on average. About a fifth of the library was added after this comparison: most of its magnets, ordered alloys and semimetals, every crystal of over 24 atoms, and those with Pr, Nd or a noble gas. Eleven electron barriers with those metals, seven of them Cr's, were then 0.77 eV off, or 0.43 without Cr on BN, which was 2.2 eV too low. Three more were stopped unfinished.", "properties": {"electron barrier": {"bar": "missed, with an error in a change of substrate of 0.63 eV, against a bar of 0.40 and 1.31 for predicting no change", "least_change_taken_as_resolved": "0.65 eV"}, "hole barrier": {"bar": "missed, with an error in a change of substrate of 0.80 eV, against a bar of 0.40 and 1.71 for predicting no change", "least_change_taken_as_resolved": "0.8 eV"}}, "failed": {"a barrier's change between two metals on one substrate": "an error of 0.44 eV, against a bar of 0.40 and 0.38 for predicting no change", "work of separation": "an error in a change of 1.04 J/m², against a bar of 0.45 and 0.54 for predicting no change"}}, "known_limit": "Against measurements of liquid metals on crystals with a gap, this method's works of separation did worse than predicting no change. They are those of ideal, clean faces, and can be many times the measured ones, above all on diamond, SiC and nitrides.", "warnings": ["Nothing tests how far the two crystals would react in time, or whether this interface could be grown. Other faces, endings or oxygen contents can give very different values."], "caution": "Some of these results are doubtful; see the notes after them.", "substrate": {"formula": "LaSb5O12", "space_group": "R-3m", "lattice_lengths_A": [7.285, 7.285, 16.403], "face": "(10-11)", "cells_in_the_ending": 2, "outer_planes_before_relaxing": "SbO₂, Sb₂ at 1.2 Å, O₄ at 1.7 Å, O₆ at 2.4 Å", "on_the_relaxed_bare_face": "each element's outermost atom lies at a depth of 0.0 Å for O, 0.4 Å for Sb and 3.4 Å for La", "hse06_gap_eV": 4.7, "r2scan_rvv10_gap_without_spin_orbit_coupling_eV": 3.91, "spin_orbit_coupling_included": true, "bare_ionisation_energy_eV": 8.25, "bare_electron_affinity_eV": 3.54}, "film": {"formula": "TaSe3", "space_group": "P2_1/m", "lattice_lengths_A": [9.876, 3.516, 10.539], "face": "(10-1)", "cells_in_the_ending": 1, "outer_planes_before_relaxing": "Se, Se at 0.4 Å, Se at 1.1 Å, Ta at 1.7 Å", "on_the_relaxed_bare_face": "each element's outermost atom lies at a depth of 0.0 Å for Se and 1.7 Å for Ta", "note": "The lattice lengths are the unstrained crystal's, and the bare levels the strained film's.", "bare_work_function_eV": 5.19}, "fit": "2 cells of TaSe₃(10-1) on 2 of LaSb₅O₁₂(10-11), with [010] along [01-1-1], in 85.4 Å² and 208 atoms; the film is strained by +3.4% and −3.9% in the plane and +0.5% along its normal", "values": {"electron_barrier_eV": 3.3, "hole_barrier_eV": 1.4, "work_of_separation_J_per_m2": 0.36, "shortest_distance_across_A": 1.71, "interface_dipole_eV": -1.66}, "standard_errors": {}, "definitions": {"electron_barrier_eV": "The substrate's conduction edge less the Fermi level.", "hole_barrier_eV": "The Fermi level less the substrate's valence edge.", "work_of_separation_J_per_m2": "The energy to part the interface into two relaxed slabs, with the film still strained.", "shortest_distance_across_A": "The shortest distance between an atom of the substrate and one of the film.", "interface_dipole_eV": "How far joining raises the film's levels against the substrate's, from where a common vacuum level puts them."}, "search": ["the learned potential PET-MAD, with D3's dispersion, relaxed 32 placings, and has a work of separation of 0.40 J/m² for this one", "LaSb₅O₁₂(10-11) is made neutral by a partly filled outer plane, and ends, before relaxing and in 2 cells of its face, in SbO₂, Sb₂ at 1.2 Å, O₄ at 1.7 Å, O₆ at 2.4 Å", "TaSe₃ ends, before relaxing and in one cell of its face, in Se, Se at 0.4 Å, Se at 1.1 Å, Ta at 1.7 Å"], "other_endings": [], "bonding": "shortest distance across 1.71 Å (Se–O, the film's atom first); contacts within 1.17 times their covalent radii and 0.7 Å of both atoms' shortest: Se–O 1.2 per nm² at 1.71 Å", "structure": {"cell_A": [[3.052, 6.187, 0.0], [-10.745, 6.187, 0.0], [0.0, 0.0, 53.76]], "symbols": "O O Sb Sb Sb O O O O O O O O O O La Sb Sb La Sb Sb O O O O O O O O O O Sb Sb O O Sb Sb O O Sb Sb O O O O O O O O O O La Sb Sb La Sb Sb O O O O O O O O O O Sb Sb O O Sb Sb O O Sb Sb O O O O O O O O O O La Sb Sb La Sb Sb O O O O O O O O O O Sb Sb O O Sb Sb O O Sb Sb O O O O O O O O O O La Sb Sb La Sb Sb O O O O O O O O O O Sb Sb Sb O O Se Se Se Ta Se Se Ta Se Se Ta Se Se Ta Se Se Se Se Se Se Ta Se Se Ta Se Se Ta Se Se Ta Se Se Se Se Se Se Ta Se Se Ta Se Se Ta Se Se Ta Se Se Se Se Se Se Ta Se Se Ta Se Se Ta Se Se Ta Se Se Se", "substrate_atoms": 144, "positions_from_the_learned_potential_A": [[-6.25, 8.6, 6.7], [-1.38, 7.83, 6.9], [-3.05, 6.87, 7.11], [-6.69, 8.94, 8.43], [-3.04, 2.37, 8.12], [-3.91, 7.93, 8.56], [-6.22, 10.93, 8.69], [-0.2, 1.46, 8.7], [-2.52, 5.58, 8.54], [-6.79, 7.07, 9.22], [-8.44, 9.48, 9.07], [0.08, 6.93, 9.22], [-4.41, 3.24, 9.26], [-6.66, 4.44, 9.43], [-0.03, 4.34, 9.35], [-4.62, 5.77, 10.26], [-3.05, 8.86, 10.1], [-8.07, 5.66, 10.07], [2.27, 5.8, 10.1], [0.63, 2.59, 9.99], [-1.2, 5.7, 10.09], [-9.28, 7.06, 10.67], [-2.44, 7.11, 10.79], [-6.28, 10.75, 11.22], [-4.79, 8.33, 10.94], [-2.47, 4.49, 11.0], [-0.92, 2.01, 11.14], [1.43, 3.59, 11.57], [-6.83, 5.94, 11.63], [-5.37, 3.6, 11.67], [0.02, 5.94, 11.64], [-6.15, 9.08, 12.21], [-2.31, 2.88, 12.2], [2.39, 5.78, 12.78], [-4.5, 5.78, 12.78], [-6.17, 4.74, 13.06], [0.73, 4.74, 13.06], [-4.78, 9.9, 13.34], [-0.93, 3.71, 13.34], [-10.04, 6.63, 13.94], [-3.14, 6.63, 13.94], [-6.93, 5.89, 14.48], [1.42, 3.56, 14.48], [-0.03, 5.89, 14.48], [-5.48, 3.56, 14.48], [-6.83, 11.22, 15.11], [-0.66, 1.29, 15.11], [-2.98, 5.03, 15.11], [-4.5, 7.47, 15.11], [-6.86, 8.6, 15.31], [-3.01, 2.42, 15.31], [-4.64, 9.98, 16.01], [-6.17, 6.89, 16.01], [-8.09, 9.98, 16.01], [-0.8, 3.79, 16.01], [0.73, 6.89, 16.01], [-4.24, 3.79, 16.01], [1.42, 5.17, 16.7], [-5.48, 5.17, 16.7], [-9.35, 8.75, 16.9], [-7.83, 6.3, 16.9], [-2.45, 8.75, 16.9], [-0.93, 6.3, 16.9], [-1.56, 1.7, 17.53], [-6.86, 10.22, 17.53], [-5.41, 7.89, 17.53], [-3.01, 4.03, 17.53], [-9.19, 7.15, 18.07], [-2.3, 7.15, 18.07], [-0.66, 3.88, 18.67], [-4.5, 10.07, 18.67], [-6.17, 9.03, 18.95], [-2.32, 2.85, 18.95], [-7.83, 8.0, 19.23], [-0.93, 8.0, 19.23], [0.71, 4.73, 19.83], [-6.19, 4.73, 19.83], [-6.93, 10.18, 20.37], [-1.63, 1.66, 20.37], [-3.08, 3.99, 20.37], [-5.48, 7.85, 20.37], [0.86, 3.13, 21.0], [-0.66, 5.57, 21.0], [-2.98, 9.32, 21.0], [-7.56, 5.57, 21.0], [-9.91, 6.71, 21.2], [-3.01, 6.71, 21.2], [-7.69, 8.08, 21.89], [-6.17, 11.18, 21.89], [-0.4, 1.9, 21.89], [-0.8, 8.08, 21.89], [-2.32, 4.99, 21.89], [-4.24, 8.08, 21.89], [-1.63, 3.27, 22.59], [-5.48, 9.46, 22.59], [1.39, 6.85, 22.79], [-7.83, 10.59, 22.79], [-5.5, 6.85, 22.79], [-3.98, 4.41, 22.79], [-1.56, 5.99, 23.42], [0.84, 2.13, 23.42], [-8.46, 5.99, 23.42], [-3.01, 8.32, 23.42], [1.55, 5.25, 23.96], [-5.35, 5.25, 23.96], [-0.66, 8.17, 24.56], [-7.56, 8.17, 24.56], [-9.22, 7.14, 24.84], [-2.32, 7.14, 24.84], [2.92, 6.1, 25.1], [-3.99, 6.08, 25.12], [-2.35, 2.81, 25.72], [-6.19, 9.01, 25.71], [0.8, 2.07, 26.29], [-1.66, 5.98, 26.29], [-3.11, 8.28, 26.24], [-8.46, 5.91, 26.18], [0.83, 7.35, 26.73], [-3.72, 3.62, 26.96], [-6.04, 7.4, 26.92], [-7.6, 9.86, 26.74], [0.74, 4.74, 27.1], [-6.05, 4.79, 27.14], [2.91, 6.1, 27.85], [-9.18, 9.27, 27.84], [-0.38, 6.18, 27.86], [-3.87, 6.14, 27.66], [-2.36, 9.23, 27.82], [-7.34, 6.17, 27.77], [-1.73, 7.5, 28.49], [-8.56, 7.49, 28.51], [-1.74, 4.91, 28.64], [-0.14, 2.43, 28.71], [-5.56, 11.08, 28.59], [-4.05, 8.61, 28.67], [-4.69, 4.04, 29.4], [0.92, 6.6, 29.19], [-8.3, 10.28, 29.2], [-6.1, 6.37, 29.36], [-1.68, 3.18, 29.6], [-5.53, 9.46, 29.69], [-5.65, 5.09, 30.79], [-0.36, 4.25, 30.83], [-4.28, 10.32, 30.99], [-7.45, 6.33, 47.06], [-5.26, 5.15, 46.62], [-3.0, 3.78, 45.87], [-5.87, 7.43, 45.32], [-8.26, 8.77, 44.95], [-0.64, 2.45, 44.85], [-1.49, 4.89, 44.1], [-3.95, 6.32, 43.73], [-7.08, 6.1, 43.4], [-9.53, 7.53, 43.02], [0.36, 3.79, 42.25], [-2.77, 3.65, 42.18], [-5.15, 4.99, 41.8], [-8.02, 8.63, 41.26], [-5.75, 7.25, 40.52], [-3.58, 6.12, 40.06], [-1.6, 2.9, 38.86], [0.57, 1.77, 38.41], [-7.91, 6.59, 37.66], [-0.03, 4.03, 37.13], [-2.4, 5.38, 36.75], [-5.54, 5.25, 36.68], [-6.4, 7.69, 35.89], [-8.85, 9.1, 35.53], [-1.24, 2.7, 35.2], [-3.7, 4.13, 34.85], [-4.51, 6.58, 34.06], [-7.67, 6.43, 33.96], [0.69, 1.57, 33.59], [-2.25, 5.28, 33.02], [-0.08, 3.95, 32.51], [-8.52, 8.89, 31.89], [-5.92, 9.43, 47.06], [-3.74, 8.24, 46.62], [-1.47, 6.87, 45.87], [-7.4, 4.34, 45.32], [-9.79, 5.68, 44.95], [0.89, 5.54, 44.85], [-3.02, 1.79, 44.1], [-5.48, 3.23, 43.73], [-5.55, 9.19, 43.4], [-8.01, 10.63, 43.02], [-1.17, 0.7, 42.25], [-1.25, 6.74, 42.18], [-3.62, 8.08, 41.8], [-9.54, 5.54, 41.26], [-4.22, 10.34, 40.52], [-5.1, 3.03, 40.06], [-0.08, 5.99, 38.86], [2.1, 4.87, 38.41], [-6.38, 9.69, 37.66], [-1.56, 0.94, 37.13], [-3.94, 2.28, 36.77], [-4.03, 8.33, 36.69], [-7.92, 4.6, 35.9], [-10.36, 6.0, 35.52], [0.3, 5.8, 35.2], [-2.15, 7.25, 34.85], [-3.03, 9.68, 34.12], [-6.14, 9.53, 33.96], [2.22, 4.68, 33.58], [-3.72, 2.17, 33.07], [1.66, 6.91, 32.24], [-10.05, 5.8, 31.77]], "relaxed_positions_A": [[-6.25, 8.6, 6.7], [-1.38, 7.83, 6.9], [-3.05, 6.87, 7.11], [-6.69, 8.94, 8.43], [-3.04, 2.37, 8.12], [-3.91, 7.93, 8.56], [-6.22, 10.93, 8.69], [-0.2, 1.46, 8.7], [-2.52, 5.58, 8.54], [-6.79, 7.07, 9.22], [-8.44, 9.48, 9.07], [0.08, 6.93, 9.22], [-4.41, 3.24, 9.26], [-6.66, 4.44, 9.43], [-0.03, 4.34, 9.35], [-4.62, 5.77, 10.26], [-3.05, 8.86, 10.1], [-8.07, 5.66, 10.07], [2.27, 5.8, 10.1], [0.63, 2.59, 9.99], [-1.2, 5.7, 10.09], [-9.28, 7.06, 10.67], [-2.44, 7.11, 10.79], [-6.28, 10.75, 11.22], [-4.79, 8.33, 10.94], [-2.47, 4.49, 11.0], [-0.92, 2.01, 11.14], [1.43, 3.59, 11.57], [-6.83, 5.94, 11.63], [-5.37, 3.6, 11.67], [0.02, 5.94, 11.64], [-6.15, 9.08, 12.21], [-2.31, 2.88, 12.2], [2.39, 5.78, 12.78], [-4.5, 5.78, 12.78], [-6.17, 4.74, 13.06], [0.73, 4.74, 13.06], [-4.78, 9.9, 13.34], [-0.93, 3.71, 13.34], [-10.04, 6.63, 13.94], [-3.14, 6.63, 13.94], [-6.93, 5.89, 14.48], [1.42, 3.56, 14.48], [-0.03, 5.89, 14.48], [-5.48, 3.56, 14.48], [-6.83, 11.22, 15.11], [-0.66, 1.29, 15.11], [-2.98, 5.03, 15.11], [-4.5, 7.47, 15.11], [-6.86, 8.6, 15.31], [-3.01, 2.42, 15.31], [-4.64, 9.98, 16.01], [-6.17, 6.89, 16.01], [-8.09, 9.98, 16.01], [-0.8, 3.79, 16.01], [0.73, 6.89, 16.01], [-4.24, 3.79, 16.01], [1.42, 5.17, 16.7], [-5.48, 5.17, 16.7], [-9.35, 8.75, 16.9], [-7.83, 6.3, 16.9], [-2.45, 8.75, 16.9], [-0.93, 6.3, 16.9], [-1.56, 1.7, 17.53], [-6.86, 10.22, 17.53], [-5.41, 7.89, 17.53], [-3.01, 4.03, 17.53], [-9.19, 7.15, 18.07], [-2.3, 7.15, 18.07], [-0.66, 3.88, 18.67], [-4.5, 10.07, 18.67], [-6.17, 9.03, 18.95], [-2.32, 2.85, 18.95], [-7.83, 8.0, 19.23], [-0.93, 8.0, 19.23], [0.71, 4.73, 19.83], [-6.19, 4.73, 19.83], [-6.93, 10.18, 20.37], [-1.63, 1.66, 20.37], [-3.08, 3.99, 20.37], [-5.48, 7.85, 20.37], [0.86, 3.13, 21.0], [-0.66, 5.57, 21.0], [-2.98, 9.32, 21.0], [-7.56, 5.57, 21.0], [-9.91, 6.71, 21.2], [-3.01, 6.71, 21.2], [-7.69, 8.08, 21.89], [-6.17, 11.18, 21.89], [-0.4, 1.9, 21.89], [-0.8, 8.08, 21.89], [-2.32, 4.99, 21.89], [-4.24, 8.08, 21.89], [-1.63, 3.27, 22.59], [-5.48, 9.46, 22.59], [1.39, 6.85, 22.79], [-7.83, 10.59, 22.79], [-5.5, 6.85, 22.79], [-3.98, 4.41, 22.79], [-1.56, 5.99, 23.42], [0.84, 2.13, 23.42], [-8.46, 5.99, 23.42], [-3.01, 8.32, 23.42], [1.55, 5.25, 23.96], [-5.35, 5.25, 23.96], [-0.66, 8.17, 24.56], [-7.56, 8.17, 24.56], [-9.22, 7.14, 24.84], [-2.32, 7.14, 24.84], [2.92, 6.1, 25.11], [-3.98, 6.09, 25.13], [-2.35, 2.82, 25.7], [-6.19, 9.0, 25.7], [0.81, 2.07, 26.3], [-1.64, 5.98, 26.29], [-3.09, 8.29, 26.25], [-8.46, 5.93, 26.21], [0.85, 7.38, 26.75], [-3.69, 3.62, 26.96], [-6.04, 7.41, 26.93], [-7.57, 9.85, 26.78], [0.77, 4.75, 27.12], [-6.04, 4.79, 27.17], [2.95, 6.12, 27.81], [-9.17, 9.27, 27.84], [-0.36, 6.2, 27.85], [-3.85, 6.15, 27.65], [-2.34, 9.23, 27.82], [-7.33, 6.17, 27.78], [-1.7, 7.52, 28.5], [-8.54, 7.51, 28.52], [-1.72, 4.92, 28.66], [-0.11, 2.44, 28.73], [-5.54, 11.1, 28.62], [-4.02, 8.61, 28.68], [-4.67, 4.02, 29.41], [0.94, 6.6, 29.2], [-8.3, 10.28, 29.23], [-6.11, 6.37, 29.38], [-1.68, 3.19, 29.57], [-5.51, 9.45, 29.68], [-5.64, 5.07, 30.78], [-0.36, 4.25, 30.84], [-4.25, 10.28, 30.99], [-7.49, 6.37, 47.01], [-5.3, 5.19, 46.57], [-3.04, 3.82, 45.82], [-5.91, 7.47, 45.28], [-8.3, 8.81, 44.91], [-0.68, 2.48, 44.81], [-1.53, 4.92, 44.06], [-3.99, 6.36, 43.68], [-7.12, 6.14, 43.36], [-9.57, 7.57, 42.98], [0.32, 3.83, 42.21], [-2.82, 3.69, 42.14], [-5.19, 5.03, 41.76], [-8.06, 8.67, 41.22], [-5.79, 7.28, 40.47], [-3.62, 6.16, 40.02], [-1.65, 2.94, 38.82], [0.53, 1.81, 38.37], [-7.95, 6.63, 37.62], [-0.07, 4.07, 37.09], [-2.43, 5.4, 36.71], [-5.58, 5.29, 36.62], [-6.45, 7.74, 35.85], [-8.9, 9.15, 35.46], [-1.27, 2.72, 35.15], [-3.72, 4.13, 34.83], [-4.48, 6.55, 33.96], [-7.68, 6.47, 33.9], [0.69, 1.62, 33.49], [-2.31, 5.33, 32.98], [-0.14, 3.98, 32.52], [-8.5, 8.94, 31.79], [-5.96, 9.46, 47.01], [-3.78, 8.28, 46.57], [-1.51, 6.91, 45.82], [-7.44, 4.37, 45.28], [-9.83, 5.72, 44.91], [0.85, 5.58, 44.81], [-3.06, 1.83, 44.06], [-5.52, 3.27, 43.68], [-5.59, 9.23, 43.36], [-8.05, 10.66, 42.98], [-1.21, 0.73, 42.21], [-1.29, 6.78, 42.14], [-3.66, 8.12, 41.76], [-9.59, 5.57, 41.22], [-4.26, 10.38, 40.47], [-5.14, 3.07, 40.02], [-0.12, 6.03, 38.82], [2.06, 4.9, 38.37], [-6.42, 9.72, 37.62], [-1.6, 0.97, 37.09], [-3.97, 2.31, 36.75], [-4.07, 8.36, 36.61], [-7.96, 4.63, 35.84], [-10.39, 6.04, 35.45], [0.27, 5.84, 35.15], [-2.16, 7.28, 34.81], [-3.06, 9.7, 34.09], [-6.16, 9.55, 33.91], [2.21, 4.69, 33.5], [-3.75, 2.19, 33.01], [1.63, 6.92, 32.17], [-10.01, 5.82, 31.75]], "largest_force_eV_per_A": 0.046}, "notes_on_the_results": {"warnings": ["Alone, the slab of LaSb₅O₁₂ has states deep in its gap, as a face that isn't fully reconstructed does. Its bare levels, the dipole and the work may therefore be far from a real surface's, and so may the line-up where the crystals hardly bond.", "Alone, the slab of LaSb₅O₁₂ has rearranged, moving an atom of O by 2.3 Å. Its bare levels are that slab's, and the work is measured against it."]}, "run_times": ["structure search with the learned potential PET-MAD and D3 (208 atoms): 930 s on 16 vCPUs (AMD EPYC).", "r²SCAN+rVV10 potentials and edges of a bulk crystal in our DFT code (18 atoms): 7 s on 16 vCPUs (AMD EPYC).", "HSE06 band edges of a bulk crystal in our DFT code (18 atoms): 17 s on 16 vCPUs (AMD EPYC).", "r²SCAN+rVV10 relaxation of a slab in our DFT code, 3 runs (64 to 208 atoms): 145 to 1,397 s each on 16 vCPUs (Intel Xeon).", "r²SCAN+rVV10 single point of a slab in our DFT code (208 atoms): 509 s on 60 vCPUs (AMD EPYC).", "r²SCAN+rVV10 single point of a slab in our DFT code, 2 runs (64 to 144 atoms): 118 to 762 s each on 16 vCPUs (Intel Xeon)."]}